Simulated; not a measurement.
{"series": "Core-level shifts of Pt in Hf₀.₅Zr₀.₅O₂ in hafnia's polar orthorhombic form, with Hf and Zr in alternate (001) planes", "what_changes": "its site, its partner and the charge", "about": "These values are gathered from the members' own records, and the series may have further members that aren't given here. A pair of members is compared in the methods that have both. The methods disagree on it if two put it in opposite orders, each by more than any stated margin, and it's otherwise too close to tell if one is within that margin. Signs are counted likewise. A percentage is null where the mean size is within the margin. Agreement between methods doesn't show that they're right.", "quantities": [{"quantity": "its Pt 4f shift, against the line of Pt_Hf(-2) in the same crystal, in eV", "methods_and_checks": ["Each is a ΔSCF shift in VASP, with a whole core hole, on r²SCAN's structure in a cell of 144 sites, and is positive for a higher binding energy. A small v is a vacancy. This method missed its lab check: r²SCAN's shifts of hosts' atoms were a mean 56% off those measured for the same bonds at surfaces, at interfaces and in films, mostly too large at charged defects and too small at neutral ones, and its shifts of guests were 89% off. That of Si–H in silicon had the wrong sign, and no metal's line was checked."], "members": [{"member": "Pt_Hf(-4)", "note": "The Pt has 3 O at 2.03 to 2.40 Å, 1 Hf at 2.61 Å and 2 Zr at 2.73 to 2.89 Å.", "r²SCAN": -2.02, "HSE06": -2.34, "PBEsol": -1.87}, {"member": "Pt_Hf(0)", "note": "The Pt has 6 O at 2.00 to 2.11 Å.", "r²SCAN": 2.38, "HSE06": 2.73, "PBEsol": 2.15}], "agreement": {"margin": 0.1, "all methods": {"on_each_member's_sign": {"agree": 2, "disagree": 0}, "on_each_pair's_order": {"agree": 1, "disagree": 0}}, "HSE06 against r²SCAN": {"on_each_member's_sign": {"agree": 2, "disagree": 0}, "on_each_pair's_order": {"agree": 1, "disagree": 0}, "mean_difference": 0.015, "mean_absolute_difference_as_percent_of_the_mean_size": 15.2, "mean_absolute_difference_in_changes_between_members_as_percent_of_their_mean_size": 15.2}, "PBEsol against r²SCAN": {"on_each_member's_sign": {"agree": 2, "disagree": 0}, "on_each_pair's_order": {"agree": 1, "disagree": 0}, "mean_difference": -0.04, "mean_absolute_difference_as_percent_of_the_mean_size": 8.6, "mean_absolute_difference_in_changes_between_members_as_percent_of_their_mean_size": 8.6}}}]}